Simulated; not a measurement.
{"property": "nucleation of a metal on a surface: a small cluster, flat against heaped", "metal": "Sn", "atoms": 4, "substrate": "bare TiC(100)", "series": ["Sn clusters on bare TiC(100), by the number of atoms", "Clusters of 4 atoms on bare TiC(100), by the metal", "Clusters of 4 Sn atoms, by the substrate"], "slab": "The slab was cut from the bulk crystal, with 4 atomic layers. The lowest 2 are held at the bulk's places. Its cell has 104 atoms. ", "method": "Plane-wave PAW DFT, with a dipole correction, a 3×3 k-mesh and 0.15 eV of Gaussian smearing, from which the energies are extrapolated to none. r²SCAN+rVV10 (cutoff 450 eV) chose the structures. RPBE (420 eV) and PBEsol (420 eV) relaxed those again wherever they give a value, with no wider search. All are on r²SCAN+rVV10's lattice. In the DFT code each final energy had a search for lower electronic states with collinear spins, which doesn't try every magnetic order. There is no spin–orbit, zero-point or thermal term, and no vibrations were calculated. The free atom is in each method's lowest state, which needn't be the real atom's.", "search": "The learned potentials PET-MAD-S v1.6.0 and PET-OMat-S v1.0.0 (with D3) and a third one relaxed 466 random, grown and altered starts, and any that split or came within 4.3 Å of its periodic image was dropped. r²SCAN+rVV10 at 450 eV on a 2×2 k-mesh shifted off Γ began to relax 15 of their low structures, and went on with 5, of which 3 had the full settings. A potential also chose some of the relaxations' steps, but every structure here ends on DFT's own forces (at most 0.06 eV/Å, or 0.08 in the other relaxed methods).", "definitions": "A cluster is heaped if an atom sits on top of others, or stands over 1.2 Å above one and clearly further from the slab, so an upright one counts. Any other is called flat, and can be tilted, puckered or even three-dimensional. Either may be a saddle. One under which a bond of the slab has parted counts apart, as reacted. Reactions, alloying and defects weren't searched for. But for their difference, the energies are of the lower of flat and heaped, and a positive binding is a gain.", "known_errors": "This method missed our own marks against measurements. In r²SCAN+rVV10, dimers' binding on metals had a median error of 47% (0.09 eV; always guessing the measured median gives 34%), too strong in 6 of 14, with the right sign in 10 of 11 changes over 0.1 eV. Lone atoms' binding, nearly all on metals, had a median error of 26% (0.53 eV; always guessing the measured median gives 15%), too strong in 21 of 26, with the right sign in 48 of 62 changes over 0.1 eV. Whether the flat cluster of six is the lower gave the observed wetting in 50 of 59 pairs, and wrongly said 'wets' in 9 and 'does not wet' in 0, while guessing that metals alone are wetted gets 50. No nitride, silica or passivated face was among these. A search of twice the effort from another seed, on 25 random pairs of this sort, ended over 0.1 eV lower for 8 of 129 structures and as much higher for 1 (by at most 1.2 eV, or 11% of that one's binding against free atoms). It found 6 forms that the first hadn't, and missed 3. With a denser mesh (and a metal one layer thicker) or a wider sheet, the binding per atom of 12 clusters of four against free atoms moved by at most 0.09 eV (2%). Heaped less flat moved by at most 0.11 eV (10% of its mean size), but for one case whose new search missed the lowest heap, by 2.0 eV.", "doubts": ["Some of these results are doubtful; see the notes after them."], "energies_eV": {"heaped less flat, for the whole cluster (positive if flat is lower)": {"r²SCAN+rVV10": 2.47, "RPBE": 2.01, "PBEsol": 2.32}, "binding per atom, against lone adatoms": {"r²SCAN+rVV10": 1.01, "RPBE": 0.89, "PBEsol": 0.97}, "binding of the last atom, against a lone adatom": {"r²SCAN+rVV10": 1.46, "RPBE": 1.25, "PBEsol": 1.41}, "binding per atom, against free atoms": {"r²SCAN+rVV10": 3.87, "RPBE": 3.04, "PBEsol": 4.02}, "binding against two clusters, of 2 and 2 atoms": {"r²SCAN+rVV10": 1.34, "RPBE": 1.18, "PBEsol": 1.34}}, "agreement_on_the_sign": {"heaped less flat, for the whole cluster (positive if flat is lower)": "all 3 methods agree", "binding per atom, against lone adatoms": "all 3 methods agree"}, "structures_in_r²SCAN+rVV10": {"surface_cell_ang": [[11.02, 0.0], [0.0, 11.02]], "flat": {"shape": "planar", "raised_atoms": 0, "distances_between_neighbours_ang": [3.07, 3.07, 3.07, 3.07], "each_atom's_nearest_in_the_slab_ang": ["C 2.24", "C 2.24", "C 2.24", "C 2.24"], "heights_over_the_clean_slab's_highest_atom_but_H_ang": [2.22, 2.22, 2.22, 2.22], "largest_move_of_a_slab_atom_but_H_ang": 0.05, "bader_charge_e": 0.78, "atoms'_Hirshfeld_moments_muB": [0.0, 0.0, 0.0, 0.0], "moment_of_the_cell_muB": 0.0, "work_function_eV": 4.39, "binding_within_the_cluster_lifted_off_and_frozen_eV": 7.28, "binding_of_that_frozen_cluster_to_the_slab_eV": 8.2, "distance_to_its_periodic_image_ang": 6.8, "atoms_from_its_middle_ang": ["Sn -2.13 -0.43 0.00", "Sn -0.43 2.13 0.00", "Sn 0.43 -2.13 0.00", "Sn 2.13 0.43 0.00"], "nearest_slab_atoms_ang": ["C 2.14 0.43 -2.24", "C -2.14 -0.43 -2.24", "C -0.43 2.14 -2.24", "C 0.43 -2.14 -2.24", "Ti 0.00 0.00 -2.32", "Ti 4.27 0.86 -2.32", "Ti -4.27 -0.86 -2.32", "Ti 0.86 -4.27 -2.32", "Ti -0.86 4.27 -2.32", "Ti -1.72 -2.58 -2.32", "Ti 1.72 2.58 -2.32", "Ti -2.58 1.72 -2.32", "Ti 2.58 -1.72 -2.32"]}, "heaped": {"shape": "three-dimensional", "raised_atoms": 1, "distances_between_neighbours_ang": [2.85, 2.89, 2.9, 3.5], "each_atom's_nearest_in_the_slab_ang": ["Ti 4.08", "C 2.50, C 2.54, Ti 2.66, Ti 2.85", "C 2.24", "C 2.24"], "heights_over_the_clean_slab's_highest_atom_but_H_ang": [3.96, 2.12, 2.2, 2.2], "largest_move_of_a_slab_atom_but_H_ang": 0.12, "bader_charge_e": 0.64, "atoms'_Hirshfeld_moments_muB": [0.0, 0.0, 0.0, 0.0], "moment_of_the_cell_muB": 0.0, "work_function_eV": 4.38, "binding_within_the_cluster_lifted_off_and_frozen_eV": 7.29, "binding_of_that_frozen_cluster_to_the_slab_eV": 5.72, "distance_to_its_periodic_image_ang": 7.0, "atoms_from_its_middle_ang": ["Sn 0.12 0.17 1.34", "Sn 1.30 1.99 -0.50", "Sn 0.75 -2.05 -0.42", "Sn -2.16 -0.11 -0.42"], "nearest_slab_atoms_ang": ["C -1.75 0.10 -2.61", "C 0.78 -1.59 -2.61", "C -0.05 2.65 -2.50", "C 2.48 0.97 -2.50", "Ti 2.12 3.15 -2.76", "Ti 0.33 0.48 -2.72", "Ti -3.92 -0.33 -2.69", "Ti 1.23 -3.74 -2.70", "Ti -1.37 -2.08 -2.74", "Ti 2.94 -1.17 -2.71", "Ti -2.19 2.25 -2.71"]}}, "lone_adatom": {"binding_against_the_free_atom_eV": {"r²SCAN+rVV10": 2.86, "RPBE": 2.16, "PBEsol": 3.05}, "in_r²SCAN+rVV10": {"each_atom's_nearest_in_the_slab_ang": ["C 2.46, C 2.46, Ti 2.76, Ti 2.76"], "heights_over_the_clean_slab's_highest_atom_but_H_ang": [2.09], "largest_move_of_a_slab_atom_but_H_ang": 0.15, "bader_charge_e": 0.39, "atoms'_Hirshfeld_moments_muB": [0.3], "moment_of_the_cell_muB": 0.6, "work_function_eV": 4.38}}, "free_atom's_unpaired_electrons": {"r²SCAN+rVV10": 2.0, "RPBE": 2.0, "PBEsol": 2.0}, "clean_slab_in_r²SCAN+rVV10": {"work_function_eV": 4.5}, "other_runs": "Those of the lone adatom, the clean slab and the other references are in this pair's record of two atoms, and each smaller cluster's in its own.", "notes_on_the_results": {"doubts": ["The program questioned the state or energy of the free atom in PBEsol (fractionally_occupied_shell)."]}, "run_times": ["relaxations with a learned potential, and not DFT, 5 runs (108 atoms): 1 to 16 s each on one shared H100.", "search for a cluster's structures on the learned potential PET-MAD-S v1.6.0 (108 atoms): 371 s on 8 vCPUs (Intel Xeon).", "search for a cluster's structures on the learned potential PET-OMat-S v1.0.0 (108 atoms): 394 s on 8 vCPUs (AMD EPYC).", "r²SCAN+rVV10 points of a first look at a cluster, in the DFT code, 8 runs (108 atoms): 10 to 11 s each on one H100.", "r²SCAN+rVV10 points of a first look at a cluster (first steps chosen on PET-OMat-S v1.0.0, corrected to them), in the DFT code, 4 runs (108 atoms): 16 to 20 s each on one H100.", "r²SCAN+rVV10 points of a first look at a cluster (first steps chosen on PET-MAD-S v1.6.0, corrected to them), in the DFT code, 3 runs (108 atoms): 20 to 23 s each on one H100.", "r²SCAN+rVV10 points that relax a cluster, with the search for lower states (first steps chosen on PET-MAD-S v1.6.0, corrected to them), in the DFT code (108 atoms): 40 s on one H100.", "r²SCAN+rVV10 points that relax a cluster, with the search for lower states (first steps chosen on PET-OMat-S v1.0.0, corrected to them), in the DFT code (108 atoms): 61 s on one H100.", "r²SCAN+rVV10 points that relax a cluster, with the search for lower states, in the DFT code (108 atoms): 36 s on one H100.", "RPBE points that relax a cluster, with the search for lower states (first steps chosen on PET-MAD-S v1.6.0, corrected to them), in the DFT code (108 atoms): 27 s on one H100.", "PBEsol points that relax a cluster, with the search for lower states (first steps chosen on PET-MAD-S v1.6.0, corrected to them), in the DFT code (108 atoms): 33 s on one H100.", "r²SCAN+rVV10 single points of a cluster lifted off its slab, with the search for lower states, in the DFT code, 2 runs (4 atoms): 10 to 11 s each on one H100.", "RPBE points that relax a cluster, with the search for lower states, in the DFT code (108 atoms): 36 s on one H100.", "PBEsol points that relax a cluster, with the search for lower states, in the DFT code (108 atoms): 22 s on one H100."]}